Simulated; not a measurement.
{"subject": "Diffusion of Sb in place of Si, with one Si vacancy, along the (211) twin boundary of MoSi2 (C11b)", "series": ["Vacancies, alone or with a guest, diffusing along the (211) twin boundary of MoSi2 (C11b), in which the moving element changes", "Diffusion of Sb in place of Si, with one Si vacancy, along grain boundaries of MoSi2 (C11b), in which the boundary changes"], "method": "Plane-wave PAW r²SCAN, at a cutoff of 450 eV, with no spin–orbit coupling, zero-point energy, tunnelling or entropy. The periodic cell has 162 sites and one defect, 8.4 Å from its images. Its size is fixed, as are the atoms at its second boundary, 12.9 Å away. The perfect crystal's cell has 81 sites, and meshes that are about as dense. The perfect crystal's lowest form was also relaxed in r²SCAN in a cell of 432 sites. That changes its lowest energy by -0.36 eV in r²SCAN, -0.29 eV in PBEsol and -0.30 eV in RPBE, and the segregation energies count from there. The perfect crystal's barriers are still the smaller cell's. A learned potential proposed the defect's forms and the hops between them, some of several atoms at once, within about 4.5 Å of the boundary. An optimiser of ours then relaxed on r²SCAN's forces the forms that might be lowest, and the forms and saddles of the lowest routes, aiming at 0.03 eV/Å, on 4 k-points and with a Gaussian smearing of 0.25 eV. Those runs had no spin. It passed by those of the host's hops that the potential, corrected by the case's DFT results, put about 0.3 eV or more under their route's top. Hops in which atoms pass from site to site in a ring round the cell, or that take an antisite about half its width from the rest of the defect, were left out. Each relaxed hop was traced from end to end, in steps that move no atom by more than about 1 Å, so a short one may have no points but its ends and its top. No frequencies were calculated. Each energy is a single point on 27 k-points, with a search for lower electronic states, extrapolated from a smearing of 0.15 eV. There the program solves a few k-points and interpolates to the rest, and the search's trials take a coarser mesh. The other methods are such single points on r²SCAN's deciding structures, on 27 k-points, scaled to their own volume of MoSi2: PBEsol (300 eV, lengths × 0.9978) and RPBE (300 eV, lengths × 1.0101). Lengths, charges and moments are r²SCAN's. A route is a chain of hops that carries Sb on without end, at least partly along the named direction, and its migration barrier is its highest point over that defect's lowest form. A guest and its vacancy or extra atom travel together, within about half the cell's width, so routes on which they part are left out. Of the host's atoms only Si was sent from site to site, so forms and routes with antisites weren't sought, though any that turned up count. They could raise or lower the barrier. Each migration barrier counts from the lowest state in its own cell, so where the boundary binds the mover it can have a higher one than the crystal and still carry more.", "known_errors": "In random cases without a gap, a second search, twice as hard and on another potential, changed the easiest direction's value by 0.03 eV on average (2% of the mean value), and by over 0.1 eV in 4 of 32, and the other direction's by 0.02 eV on average (1% of the mean value), and by over 0.1 eV in 3 of 32. In tests, mostly of metals' grain boundaries, a new search in a cell of about twice the area changed the easiest direction's value by 0.15 eV on average (8% of the mean value), and by over 0.1 eV in 7 of 12, and the other direction's by 0.13 eV on average (6% of the mean value), and by over 0.1 eV in 3 of 11. One ordered boundary or interface at 0 K isn't a real one, which is more disordered and has many routes. In MoSi2 and WSi2 a defect's energy can converge slowly with the cell's size. So a weak binding's sign may differ at a lower coverage. ", "lab_check": "Too few measurements could be compared to pass or fail our migration barriers in conducting compounds. The mean error of r²SCAN was 1.56 eV for 3 loosely measured activation energies of guests in films of TiN (205% of their size, with all of ours too high). Such measurements disagree widely, and a film may have open gaps between its grains.", "clean_boundary": {"method": "r²SCAN", "crystal": "C11b", "disorientation_deg": 42.11, "energy_J_m2": 1.551, "excess_volume_A": 0.22, "work_of_separation_J_m2": 3.24, "roomiest_hole_radius_A": 2.23, "roomiest_hole_radius_in_the_bulk_A": 1.73, "repeat_in_coincidence_cells": 1, "found_by": "A search of 886 trials on interatomic potentials, ranked by the learned PET-MAD, varied the grains' slide, the boundary's number of atoms and its repeat, at the crystal's composition. r²SCAN relaxed the lowest candidates, and this is the lowest of those that ended soundly, or the simplest that ties with it."}, "in_the_perfect_crystal": [{"defect": "Sb in place of Si, with one Si vacancy", "searched": {"PET-MAD": {"starts": 42, "forms": 11, "paths": 18}, "r²SCAN": {"forms": 3, "paths": 2}}, "forms": [{"form": "A", "Sb": {"neighbours_A": {"Mo": [2.64, 2.64, 2.64, 2.64, 2.77], "Si": [2.78, 2.78, 2.78, 2.78, 3.22, 3.22, 3.22, 3.22]}, "next_atom_beyond_those_A": 3.99, "Voronoi_volume_A3": 16.2, "from_the_nearest_Si_site_A": 0.15, "Bader_charge_e": -0.09}, "emptiest_Si_site_before_it_was_emptied": {"neighbours_A": {"Si": [2.58, 2.63, 2.63, 2.63, 2.63, 3.2, 3.2, 3.2, 3.2], "Mo": [2.6, 2.6, 2.6, 2.6, 2.62]}, "next_atom_beyond_those_A": 4.11, "Voronoi_volume_A3": 13.4}, "nearest_atom_to_that_site_now_A": 2.42, "Sb_to_that_A": 2.42, "over_the_lowest_form_eV": {"r²SCAN": 0.0}}, {"form": "B", "Sb": {"neighbours_A": {"Mo": [2.6, 2.62, 2.72, 2.72, 2.86], "Si": [2.67, 2.67, 2.76, 2.82, 3.02, 3.02, 3.36, 3.36]}, "next_atom_beyond_those_A": 4.0, "Voronoi_volume_A3": 16.2, "from_the_nearest_Si_site_A": 0.24, "Bader_charge_e": -0.0}, "emptiest_Si_site_before_it_was_emptied": {"neighbours_A": {"Si": [2.58, 2.63, 2.63, 2.63, 2.63, 3.2, 3.2, 3.2, 3.2], "Mo": [2.6, 2.6, 2.6, 2.6, 2.62]}, "next_atom_beyond_those_A": 4.11, "Voronoi_volume_A3": 13.4}, "nearest_atom_to_that_site_now_A": 2.38, "Sb_to_that_A": 2.38, "over_the_lowest_form_eV": {"r²SCAN": 0.11}}, {"form": "C", "Sb": {"neighbours_A": {"Mo": [2.65, 2.66, 2.66, 2.7, 2.7], "Si": [2.68, 2.68, 2.7, 2.74, 2.74, 3.22, 3.22, 3.33]}, "next_atom_beyond_those_A": 4.02, "Voronoi_volume_A3": 14.7, "from_the_nearest_Si_site_A": 0.07, "Bader_charge_e": -0.09}, "emptiest_Si_site_before_it_was_emptied": {"neighbours_A": {"Si": [2.58, 2.63, 2.63, 2.63, 2.63, 3.2, 3.2, 3.2, 3.2], "Mo": [2.6, 2.6, 2.6, 2.6, 2.62]}, "next_atom_beyond_those_A": 4.11, "Voronoi_volume_A3": 13.4}, "nearest_atom_to_that_site_now_A": 2.47, "Sb_to_that_A": 3.14, "over_the_lowest_form_eV": {"r²SCAN": 0.6}}], "main_hops": [{"hop": 1, "between_forms": ["B", "B"], "atoms_that_move_A": [["Sb", 2.14]], "Sb_at_the_top": {"neighbours_A": {"Mo": [2.47, 2.47], "Si": [2.72, 2.72, 2.72, 2.72]}, "next_atom_beyond_those_A": 3.22, "Voronoi_volume_A3": 17.8, "Bader_charge_e": 0.09}, "top_over_its_two_ends_eV": {"r²SCAN": [0.73, 0.73]}, "top_over_the_lowest_form_eV": {"r²SCAN": 0.84}}, {"hop": 2, "between_forms": ["B", "C"], "atoms_that_move_A": [["Si", 2.46]], "Si_at_the_top": {"neighbours_A": {"Si": [2.35, 2.46], "Mo": [2.38, 2.46, 2.67], "Sb": [2.8]}, "next_atom_beyond_those_A": 3.03, "Voronoi_volume_A3": 16.4, "Bader_charge_e": -0.01}, "top_over_its_two_ends_eV": {"r²SCAN": [0.85, 0.37]}, "top_over_the_lowest_form_eV": {"r²SCAN": 0.97}}], "lowest_route_in_any_direction": {"hops_in_a_repeat": 10, "repeat_A": 4.53, "highest_hop": 2, "migration_barrier_eV": {"r²SCAN": 0.97, "PBEsol": 0.97, "RPBE": 0.89}}}], "at_the_boundary": [{"defect": "Sb in place of Si, with one Si vacancy", "searched": {"PET-MAD": {"starts": 169, "forms": 140, "paths": 167}, "r²SCAN": {"forms": 11, "paths": 6, "further_tops_looked_at": 6}}, "forms": [{"form": "A", "Sb": {"height_A": 0.0, "neighbours_A": {"Mo": [2.68, 2.7, 2.82, 2.82, 3.18, 3.19], "Si": [2.82, 2.82, 2.88, 2.88, 3.03, 3.03]}, "next_atom_beyond_those_A": 3.44, "Voronoi_volume_A3": 17.5, "from_the_nearest_Si_site_A": 0.24, "Bader_charge_e": 0.02}, "emptiest_Si_site_before_it_was_emptied": {"height_A": 0.0, "neighbours_A": {"Si": [2.41, 2.41, 2.55, 2.77, 2.77], "Mo": [2.45, 2.49, 2.49, 2.5]}, "next_atom_beyond_those_A": 3.4, "Voronoi_volume_A3": 13.2}, "nearest_atom_to_that_site_now_A": 2.21, "Sb_to_that_A": 2.31, "over_the_lowest_form_eV": {"r²SCAN": 0.0}}, {"form": "B", "Sb": {"height_A": 0.26, "neighbours_A": {"Mo": [2.66, 2.69, 2.78, 2.92, 2.92], "Si": [2.69, 2.74, 2.85, 2.94, 3.09]}, "next_atom_beyond_those_A": 3.45, "Voronoi_volume_A3": 17.7, "from_the_nearest_Si_site_A": 0.32, "Bader_charge_e": -0.1}, "emptiest_Si_site_before_it_was_emptied": {"height_A": 1.23, "neighbours_A": {"Si": [2.45, 2.5, 2.61, 2.68, 2.73], "Mo": [2.47, 2.61, 2.61, 2.67]}, "next_atom_beyond_those_A": 3.04, "Voronoi_volume_A3": 13.9}, "nearest_atom_to_that_site_now_A": 2.36, "Sb_to_that_A": 2.47, "over_the_lowest_form_eV": {"r²SCAN": 0.01}}, {"form": "C", "Sb": {"height_A": 0.23, "neighbours_A": {"Mo": [2.65, 2.7, 2.78, 2.85, 3.06], "Si": [2.7, 2.71, 2.87, 2.95, 2.98, 3.31, 3.34]}, "next_atom_beyond_those_A": 3.52, "Voronoi_volume_A3": 17.6, "from_the_nearest_Si_site_A": 0.29, "Bader_charge_e": 0.0}, "emptiest_Si_site_before_it_was_emptied": {"height_A": 1.23, "neighbours_A": {"Si": [2.45, 2.5, 2.61, 2.68, 2.73], "Mo": [2.47, 2.61, 2.61, 2.67]}, "next_atom_beyond_those_A": 3.04, "Voronoi_volume_A3": 13.9}, "nearest_atom_to_that_site_now_A": 2.36, "Sb_to_that_A": 2.44, "over_the_lowest_form_eV": {"r²SCAN": 0.03}}, {"form": "D", "Sb": {"height_A": 0.68, "neighbours_A": {"Mo": [2.67, 2.72, 2.81, 2.87, 3.31], "Si": [2.75, 2.82, 2.87, 2.99, 3.2, 3.36]}, "next_atom_beyond_those_A": 3.45, "Voronoi_volume_A3": 18.8, "from_the_nearest_Si_site_A": 0.56, "Bader_charge_e": -0.09}, "emptiest_Si_site_before_it_was_emptied": {"height_A": 1.23, "neighbours_A": {"Si": [2.45, 2.5, 2.61, 2.68, 2.73], "Mo": [2.47, 2.61, 2.61, 2.67]}, "next_atom_beyond_those_A": 3.04, "Voronoi_volume_A3": 13.9}, "nearest_atom_to_that_site_now_A": 1.91, "Sb_to_that_A": 1.91, "over_the_lowest_form_eV": {"r²SCAN": 0.15}}, {"form": "E", "Sb": {"height_A": 1.02, "neighbours_A": {"Si": [2.47, 2.78, 2.81, 2.9], "Mo": [2.62, 2.62, 2.74, 2.83]}, "next_atom_beyond_those_A": 3.18, "Voronoi_volume_A3": 17.8, "from_the_nearest_Si_site_A": 0.35, "Bader_charge_e": -0.18}, "emptiest_Si_site_before_it_was_emptied": {"height_A": 0.0, "neighbours_A": {"Si": [2.55, 2.68, 2.68, 2.73, 2.73], "Mo": [2.62, 2.62, 2.68, 2.77]}, "next_atom_beyond_those_A": 3.2, "Voronoi_volume_A3": 15.3}, "nearest_atom_to_that_site_now_A": 2.4, "Sb_to_that_A": 2.4, "over_the_lowest_form_eV": {"r²SCAN": 0.65}}], "main_hops": [{"hop": 1, "between_forms": ["B", "E"], "atoms_that_move_A": [["Sb", 2.16]], "Sb_at_the_top": {"height_A": 0.66, "neighbours_A": {"Si": [2.44], "Mo": [2.49, 2.62, 2.65]}, "next_atom_beyond_those_A": 2.92, "Voronoi_volume_A3": 19.3, "Bader_charge_e": -0.23}, "top_over_its_two_ends_eV": {"r²SCAN": [1.18, 0.55]}, "top_over_the_lowest_form_eV": {"r²SCAN": 1.2}}, {"hop": 2, "between_forms": ["one that isn't listed", "one that isn't listed"], "atoms_that_move_A": [["Si", 2.29]], "Si_at_the_top": {"height_A": 2.14, "neighbours_A": {"Mo": [2.36, 2.37, 2.44, 2.45]}, "next_atom_beyond_those_A": 2.92, "Voronoi_volume_A3": 17.0, "Bader_charge_e": -0.02}, "top_over_the_lowest_form_eV": {"r²SCAN": 1.97}}, {"hop": 3, "between_forms": ["D", "E"], "atoms_that_move_A": [["Si", 2.65]], "Si_at_the_top": {"height_A": 1.02, "neighbours_A": {"Mo": [2.33, 2.35, 2.54], "Sb": [2.43]}, "next_atom_beyond_those_A": 3.08, "Voronoi_volume_A3": 17.7, "Bader_charge_e": 0.11}, "top_over_its_two_ends_eV": {"r²SCAN": [1.86, 1.37]}, "top_over_the_lowest_form_eV": {"r²SCAN": 2.01}}], "lowest_route_along_[1-20]": {"hops_in_a_repeat": 9, "repeat_A": {"[1-20]": 2.15, "[21-5]": 3.97}, "highest_hop": 3, "migration_barrier_eV": {"r²SCAN": 2.01, "PBEsol": 2.19, "RPBE": 2.0}}, "lowest_route_along_[21-5]": {"hops_in_a_repeat": 9, "repeat_A": {"[1-20]": 2.15, "[21-5]": 3.97}, "highest_hop": 3, "migration_barrier_eV": {"r²SCAN": 2.01, "PBEsol": 2.19, "RPBE": 2.0}}}], "result": {"in the perfect crystal": {"migration_barrier_eV": {"r²SCAN": 0.97, "PBEsol": 0.97, "RPBE": 0.89}}, "along [1-20]": {"migration_barrier_eV": {"r²SCAN": 2.01, "PBEsol": 2.19, "RPBE": 2.0}}, "along [21-5]": {"migration_barrier_eV": {"r²SCAN": 2.01, "PBEsol": 2.19, "RPBE": 2.0}}, "segregation_energy_eV_negative_if_bound": {"r²SCAN": -1.5, "PBEsol": -1.61, "RPBE": -1.46}, "easiest_direction_less_the_perfect_crystal_eV": {"r²SCAN": 1.04, "PBEsol": 1.22, "RPBE": 1.11}, "agreement": "The methods agree on the sign. In r²SCAN, PBEsol and RPBE the migration barrier is higher along the boundary. They span 0.18 eV, or 15% of the largest.", "log10_rates": {"about": "The common logarithm of (kT/h) exp(−E/kT), per second, with that migration barrier as E. The prefactor is assumed, and entropies and correlation are left out, so it may be off by a few powers of ten. It's for a defect that is already there.", "at_100_C": {"easiest direction": {"r²SCAN": -14.3, "PBEsol": -16.7, "RPBE": -14.1, "spread": 2.6}, "perfect crystal": {"r²SCAN": -0.2, "PBEsol": -0.2, "RPBE": 0.9, "spread": 1.1}}, "at_400_C": {"easiest direction": {"r²SCAN": -1.9, "PBEsol": -3.2, "RPBE": -1.8, "spread": 1.4}, "perfect crystal": {"r²SCAN": 5.9, "PBEsol": 5.9, "RPBE": 6.5, "spread": 0.6}}}}, "structures": {"of": "Sb in place of Si, with one Si vacancy, at the boundary, relaxed in r²SCAN", "cell_A": [[9.3072, 3.9741, 0.0], [-2.8638, 7.9482, 0.0], [0.0, 0.0, 25.7905]], "boundary_at_z_A": 12.9, "symbols": "Mo Mo Mo Mo Mo Mo Mo Mo Mo Si Si Si Si Si Si Si Si Si Si Si Si Si Si Si Si Si Si Mo Mo Mo Mo Mo Mo Mo Mo Mo Mo Mo Mo Mo Mo Mo Mo Mo Mo Mo Mo Mo Mo Mo Mo Mo Mo Mo Mo Mo Mo Mo Mo Mo Mo Mo Mo Mo Mo Mo Mo Mo Mo Mo Mo Mo Si Si Si Si Si Si Si Si Si Si Si Si Si Si Si Si Si Si Si Si Si Si Si Si Si Si Si Si Si Si Si Si Si Si Si Si Si Si Si Si Si Si Si Si Si Si Si Si Si Si Si Si Si Si Si Si Si Si Si Si Si Si Si Si Si Si Si Si Si Si Si Si Si Si Si Si Si Si Si Si Si Si Si Si Si Si Si Si Sb", "lowest_form_A": [[2.23, -1.09, 0.0], [6.46, -0.9, 1.56], [6.46, -0.9, 24.23], [4.38, 2.89, 0.0], [8.61, 3.08, 1.56], [8.61, 3.08, 24.23], [6.52, 6.86, 0.0], [10.75, 7.05, 1.56], [10.75, 7.05, 24.23], [2.42, 1.41, 0.0], [4.62, 0.12, 0.0], [4.27, -2.28, 1.23], [1.44, 0.48, 1.99], [1.44, 0.48, 23.8], [4.27, -2.28, 24.56], [4.56, 5.38, 0.0], [6.77, 4.1, 0.0], [6.42, 1.69, 1.23], [3.59, 4.45, 1.99], [3.59, 4.45, 23.8], [6.42, 1.69, 24.56], [6.71, 9.36, 0.0], [8.92, 8.07, 0.0], [8.56, 5.66, 1.23], [5.74, 8.43, 1.99], [5.74, 8.43, 23.8], [8.56, 5.66, 24.56], [3.57, -0.65, 2.94], [0.72, -0.4, 4.33], [5.02, -0.13, 5.76], [2.15, 0.12, 7.15], [6.44, 0.39, 8.59], [3.59, 0.66, 9.96], [0.7, 0.88, 11.32], [5.0, 1.19, 12.9], [0.7, 0.88, 14.47], [3.59, 0.66, 15.83], [6.44, 0.39, 17.21], [2.15, 0.12, 18.64], [5.02, -0.13, 20.03], [0.72, -0.4, 21.46], [3.57, -0.65, 22.84], [5.72, 3.32, 2.95], [2.87, 3.58, 4.33], [7.16, 3.84, 5.75], [4.3, 4.1, 7.15], [8.6, 4.36, 8.56], [5.75, 4.63, 9.95], [2.87, 4.85, 11.35], [7.09, 5.06, 12.9], [2.87, 4.85, 14.44], [5.75, 4.63, 15.84], [8.6, 4.36, 17.23], [4.3, 4.1, 18.64], [7.16, 3.84, 20.04], [2.87, 3.58, 21.46], [5.72, 3.32, 22.84], [7.87, 7.3, 2.94], [5.01, 7.55, 4.33], [9.31, 7.82, 5.75], [6.44, 8.07, 7.14], [10.74, 8.34, 8.56], [7.89, 8.59, 9.94], [5.01, 8.83, 11.34], [9.2, 8.97, 12.9], [5.01, 8.83, 14.45], [7.89, 8.59, 15.85], [10.74, 8.34, 17.23], [6.45, 8.07, 18.65], [9.31, 7.82, 20.04], [5.01, 7.55, 21.46], [7.87, 7.3, 22.85], [3.62, 1.92, 2.45], [5.71, 0.74, 3.43], [5.74, -1.79, 3.86], [2.86, 1.02, 4.84], [2.88, -1.52, 5.26], [5.01, -2.71, 6.23], [2.15, 2.71, 6.7], [4.3, 1.52, 7.66], [4.31, -1.02, 8.1], [1.43, 1.78, 9.06], [1.48, -0.76, 9.49], [3.6, -1.94, 10.53], [5.66, -0.51, 11.09], [2.91, 2.34, 11.66], [2.91, 2.34, 14.14], [5.66, -0.52, 14.7], [3.6, -1.94, 15.26], [1.48, -0.76, 16.3], [1.43, 1.78, 16.73], [4.31, -1.02, 17.69], [4.3, 1.52, 18.13], [2.15, 2.71, 19.1], [5.01, -2.71, 19.56], [2.88, -1.52, 20.53], [2.86, 1.02, 20.95], [5.74, -1.79, 21.94], [5.71, 0.74, 22.36], [3.62, 1.92, 23.34], [5.76, 5.89, 2.45], [7.85, 4.71, 3.43], [7.88, 2.18, 3.85], [5.01, 4.99, 4.84], [5.02, 2.45, 5.26], [7.16, 1.26, 6.24], [4.3, 6.68, 6.7], [6.44, 5.5, 7.65], [6.45, 2.95, 8.08], [3.57, 5.77, 9.09], [3.61, 3.26, 9.5], [5.71, 2.04, 10.46], [7.88, 3.5, 10.89], [5.01, 6.25, 11.69], [6.96, 2.58, 12.9], [4.74, 3.83, 12.9], [5.01, 6.25, 14.1], [7.88, 3.5, 14.9], [5.71, 2.04, 15.33], [3.61, 3.25, 16.29], [3.57, 5.77, 16.7], [6.45, 2.95, 17.71], [6.44, 5.5, 18.14], [4.3, 6.68, 19.09], [7.16, 1.26, 19.55], [5.02, 2.45, 20.53], [5.01, 4.99, 20.95], [7.88, 2.18, 21.94], [7.85, 4.71, 22.36], [5.76, 5.89, 23.34], [7.91, 9.87, 2.45], [10.0, 8.69, 3.43], [10.03, 6.16, 3.85], [7.16, 8.96, 4.84], [7.17, 6.42, 5.26], [9.31, 5.24, 6.22], [6.45, 10.65, 6.69], [8.6, 9.47, 7.65], [8.6, 6.92, 8.08], [5.73, 9.73, 9.06], [5.75, 7.2, 9.49], [7.85, 6.03, 10.46], [10.03, 7.47, 10.92], [7.14, 10.18, 11.65], [9.05, 6.51, 12.9], [6.87, 7.78, 12.9], [7.14, 10.18, 14.14], [10.03, 7.47, 14.87], [7.85, 6.03, 15.33], [5.75, 7.2, 16.3], [5.73, 9.73, 16.74], [8.6, 6.92, 17.71], [8.6, 9.47, 18.14], [6.45, 10.65, 19.1], [9.31, 5.24, 19.57], [7.17, 6.42, 20.53], [7.16, 8.96, 20.95], [10.04, 6.16, 21.94], [10.0, 8.69, 22.36], [7.91, 9.87, 23.34], [2.74, -0.25, 12.9]], "top_of_the_easiest_route_A": [[2.23, -1.09, 0.0], [6.46, -0.9, 1.56], [6.46, -0.9, 24.23], [4.38, 2.89, 0.0], [8.61, 3.08, 1.56], [8.61, 3.08, 24.23], [6.52, 6.86, 0.0], [10.75, 7.05, 1.56], [10.75, 7.05, 24.23], [2.42, 1.41, 0.0], [4.62, 0.12, 0.0], [4.27, -2.28, 1.23], [1.44, 0.48, 1.99], [1.44, 0.48, 23.8], [4.27, -2.28, 24.56], [4.56, 5.38, 0.0], [6.77, 4.1, 0.0], [6.42, 1.69, 1.23], [3.59, 4.45, 1.99], [3.59, 4.45, 23.8], [6.42, 1.69, 24.56], [6.71, 9.36, 0.0], [8.92, 8.07, 0.0], [8.56, 5.66, 1.23], [5.74, 8.43, 1.99], [5.74, 8.43, 23.8], [8.56, 5.66, 24.56], [3.58, -0.65, 2.93], [0.73, -0.39, 4.32], [5.03, -0.12, 5.73], [2.16, 0.14, 7.12], [6.47, 0.41, 8.55], [3.63, 0.65, 9.86], [0.63, 0.94, 11.3], [5.08, 1.08, 12.94], [0.53, 0.85, 14.56], [3.6, 0.59, 15.97], [6.44, 0.37, 17.26], [2.13, 0.11, 18.68], [5.01, -0.14, 20.06], [0.71, -0.4, 21.48], [3.57, -0.66, 22.86], [5.73, 3.33, 2.93], [2.88, 3.59, 4.32], [7.18, 3.85, 5.73], [4.32, 4.12, 7.11], [8.61, 4.38, 8.53], [5.76, 4.64, 9.9], [2.86, 4.94, 11.32], [7.07, 5.05, 12.92], [2.84, 4.9, 14.45], [5.71, 4.6, 15.83], [8.56, 4.34, 17.29], [4.28, 4.08, 18.66], [7.15, 3.83, 20.07], [2.86, 3.57, 21.47], [5.72, 3.32, 22.86], [7.88, 7.3, 2.93], [5.03, 7.56, 4.32], [9.32, 7.83, 5.74], [6.46, 8.09, 7.12], [10.76, 8.36, 8.54], [7.89, 8.62, 9.93], [5.06, 8.84, 11.33], [9.22, 8.97, 12.9], [5.0, 8.83, 14.48], [7.87, 8.58, 15.86], [10.73, 8.31, 17.25], [6.43, 8.06, 18.67], [9.3, 7.81, 20.06], [5.01, 7.54, 21.47], [7.86, 7.29, 22.86], [3.62, 1.92, 2.44], [5.71, 0.75, 3.42], [5.74, -1.78, 3.84], [2.87, 1.03, 4.82], [2.88, -1.52, 5.25], [5.03, -2.7, 6.2], [2.16, 2.72, 6.68], [4.32, 1.53, 7.61], [4.32, -1.02, 8.06], [1.44, 1.81, 9.03], [1.48, -0.72, 9.49], [3.56, -1.88, 10.51], [5.76, -0.46, 10.94], [4.58, -1.35, 12.89], [2.75, 1.27, 13.91], [5.74, -0.52, 14.89], [3.52, -1.94, 15.31], [1.42, -0.78, 16.35], [1.4, 1.76, 16.77], [4.3, -1.06, 17.74], [4.28, 1.52, 18.19], [2.14, 2.69, 19.11], [5.0, -2.73, 19.58], [2.86, -1.54, 20.55], [2.85, 1.01, 20.97], [5.73, -1.8, 21.95], [5.7, 0.73, 22.37], [3.61, 1.92, 23.35], [5.77, 5.9, 2.44], [7.86, 4.72, 3.42], [7.89, 2.19, 3.84], [5.02, 5.0, 4.81], [5.04, 2.46, 5.24], [7.18, 1.28, 6.21], [4.32, 6.69, 6.67], [6.46, 5.52, 7.63], [6.48, 2.96, 8.05], [3.59, 5.79, 9.04], [3.65, 3.28, 9.39], [5.74, 2.06, 10.42], [7.89, 3.5, 10.89], [5.07, 6.22, 11.66], [6.98, 2.55, 12.88], [4.83, 3.79, 13.33], [5.05, 6.28, 14.13], [7.84, 3.44, 14.93], [5.67, 2.02, 15.36], [3.52, 3.18, 16.22], [3.55, 5.73, 16.75], [6.42, 2.94, 17.73], [6.42, 5.48, 18.17], [4.28, 6.66, 19.11], [7.15, 1.25, 19.58], [5.01, 2.44, 20.55], [5.0, 4.98, 20.96], [7.88, 2.18, 21.95], [7.85, 4.71, 22.37], [5.76, 5.89, 23.35], [7.92, 9.87, 2.44], [10.01, 8.7, 3.42], [10.04, 6.16, 3.84], [7.17, 8.98, 4.82], [7.18, 6.44, 5.25], [9.32, 5.25, 6.21], [6.46, 10.67, 6.68], [8.6, 9.49, 7.64], [8.61, 6.95, 8.06], [5.75, 9.76, 9.04], [5.78, 7.22, 9.47], [7.86, 6.03, 10.44], [9.94, 7.52, 10.88], [7.27, 10.29, 11.7], [9.03, 6.53, 12.92], [6.86, 7.83, 12.92], [7.22, 10.25, 14.12], [10.1, 7.42, 14.87], [7.82, 6.03, 15.39], [5.73, 7.19, 16.34], [5.72, 9.71, 16.77], [8.59, 6.92, 17.73], [8.58, 9.45, 18.16], [6.43, 10.64, 19.13], [9.29, 5.23, 19.59], [7.16, 6.41, 20.55], [7.15, 8.95, 20.97], [10.03, 6.15, 21.95], [10.0, 8.68, 22.37], [7.91, 9.86, 23.35], [2.96, 2.34, 11.75]]}, "run_times": ["search for forms and paths on the learned potential PET-MAD (161 atoms): 1,930 s on 16 vCPUs (AMD EPYC).", "r²SCAN relaxations of forms, paths and saddles in the DFT code, 10 runs (161 atoms): 9 to 80 s each on one H100.", "force constants on the learned potential PET-MAD, from which DFT's optimiser starts, 6 runs (161 atoms): 41 to 181 s each on 8 vCPUs (AMD EPYC, Intel Xeon).", "search for forms and paths on the learned potential PET-MAD, 13 runs (80 to 161 atoms): 2 to 610 s each on 8 vCPUs (AMD EPYC, Intel Xeon).", "r²SCAN single point, with a search for lower electronic states, in the DFT code, 10 runs (161 to 432 atoms): 34 to 69 s each on one H100.", "PBEsol stresses of the perfect crystal, for its lattice, in the DFT code (3 atoms): 20 s on 16 vCPUs (AMD EPYC).", "PBEsol single point, with a search for lower electronic states, in the DFT code, 6 runs (161 to 432 atoms): 17 to 35 s each on one H100.", "RPBE stresses of the perfect crystal, for its lattice, in the DFT code (3 atoms): 19 s on 16 vCPUs (AMD EPYC).", "RPBE single point, with a search for lower electronic states, in the DFT code, 6 runs (161 to 432 atoms): 18 to 32 s each on one H100.", "r²SCAN single point, with a search for lower electronic states, in the DFT code (162 atoms): 27 s on one H200.", "PBEsol single point, with a search for lower electronic states, in the DFT code (162 atoms): 14 s on one H200.", "RPBE single point, with a search for lower electronic states, in the DFT code (162 atoms): 22 s on one H200.", "r²SCAN relaxations of forms, paths and saddles in the DFT code, 4 runs (80 atoms): 147 to 404 s each on 8 vCPUs (AMD EPYC 9755, Intel Xeon Platinum 8488C).", "r²SCAN single point, with a search for lower electronic states, in the DFT code, 7 runs (80 to 81 atoms): 231 to 679 s each on 8 vCPUs (AMD EPYC, AMD EPYC 9755, Intel Xeon).", "PBEsol single point, with a search for lower electronic states, in the DFT code, 4 runs (80 to 81 atoms): 78 to 181 s each on 8 vCPUs (AMD EPYC, AMD EPYC 9755).", "RPBE single point, with a search for lower electronic states, in the DFT code, 4 runs (80 to 81 atoms): 99 to 169 s each on 8 vCPUs (AMD EPYC, AMD EPYC 9755).", "r²SCAN relaxation (80 atoms): 69 s on 8 vCPUs (AMD EPYC 9755).", "rev-vdW-DF2 stresses of the perfect crystal, for its lattice, in the DFT code (3 atoms): 36 s on 16 vCPUs (Intel Xeon).", "rev-vdW-DF2 single point, with a search for lower electronic states, in the DFT code, 2 runs (80 to 81 atoms): 112 to 171 s each on 8 vCPUs (AMD EPYC, AMD EPYC 9755).", "r²SCAN relaxation (431 atoms): 15 s on one H100.", "rev-vdW-DF2 single point, with a search for lower electronic states, in the DFT code, 2 runs (431 to 432 atoms): 26 to 34 s each on one H100."]}